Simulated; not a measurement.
{"property": "local vibrational modes of a defect", "host": "bixbyite In₂O₃", "formula": "In2O3", "defect": "Ga on a site of In paired with an interstitial O", "symbol": "Ga_In–O_i", "charge": "+1", "space_group_of_the_host": "Ia-3", "series": ["Local modes of an interstitial O paired with another defect, in bixbyite In₂O₃", "Local modes of Ga_In–O_i in bixbyite In₂O₃, by charge", "Local modes of Ga_In–O_i(+1) across hosts"], "method": "Every value is calculated by DFT, and not measured, in the plane-wave PAW program VASP 6.6.1, and is in the meta-GGA r²SCAN unless it's under another method's name. The cell has 80 sites, on the lattice of r²SCAN in our DFT code, with one mean-value k-point, a cutoff of 500 eV and the PAW files Ga_d_GW, In_d and O_GW_new. Its charge has a uniform background, and its forces no correction for that. Each run began with a rough one in PBEsol, from neutral atoms, whose mismatch in charge can set off a BRMIX warning there. The form and spin that it starts from were the lowest at this charge in HSE06, in a search of many sites, shapes and spins in our DFT code, on an earlier build, in which this charge is stable for some Fermi levels. That leaves out states whose carrier spreads into the host's bands. Such a search misses a lower form in about 4% of cases. r²SCAN relaxed that start, and moved the light atom (O#1) by ±0.02 Å along three axes. The other force constants began as the perfect supercell's in r²SCAN, with guessed springs for new bonds. Those that a local mode needs were then calculated, by further moves along it, until at least 95% of it lay along calculated moves. That analysis is by our own code. To compare methods, the screened hybrid HSE06 and the GGAs PBEsol and RPBE were each set to relax the defect in that cell, and to move it there along the highest of those modes, up to three (only the highest of a degenerate set), allowing for a small change in their shape. All keep that one lattice. Each method's own would change its values. There is no dispersion term, spin–orbit coupling, temperature or zero-point expansion of the lattice.", "lab_check": "For modes of heavier atoms, r²SCAN passed a check against 45 measured lines in semiconductors, with none in an oxide. It found no mode for one. Its harmonic values of the rest were 2.0% off on average and 9% at worst, and its changes between defects in one host were 8% off, with the right sign in 269 of the 270 that were over 3%. HSE06 was about 2% off, and PBEsol and RPBE 3 to 4% too low. Over both H and heavier atoms, 45 isotope shifts were 4.6% off. Most of the measured lines were read in abstracts, reviews and tables, and no mode in a gap of the host's bands was among them.", "known_error": "In 95 defects in oxides, nitrides and other crystals with wide gaps, a cell of about twice this size changed local modes by 0.5% on average and 2.6% at most, but for one that relaxed otherwise. A 2×2×2 k-mesh changed those of about 120 defects by 0.2% on average and 3% at most. Harder PAW files at 950 eV changed 115 defects' modes by 0.5% on average and 7% at most. Moving every atom changed three defects' by at most 0.2%. A mode near a band's edge can count as local in one cell and not in another, and one can be missed if it's weakly localised, above all in a gap, or if it lies mostly on a displaced neighbour. Under 1,000 cm⁻¹ HSE06's values, which come from its forces, are now and then rough. ", "definitions": "A local mode here lies outside the perfect crystal's phonon bands (over 1% above their top, or in a gap and 2.5% clear of them), and has at least 30% of its kinetic energy on the light atoms and their neighbours. The defect's other atoms may have modes of their own, which are given apart, and only where they were calculated and lie over 2% above the bands. The point group is that of the atoms within about 3 Å of the defect, to 0.05 Å. Modes that it makes degenerate are given as one, at their mean, since the cell's shape and its k-points can split them, and can lower the point group too. Wavenumbers are harmonic unless they're called anharmonic, and are for each element's commonest isotope. Whether a mode shows in infrared absorption or Raman scattering isn't calculated. A light atom's force constants and own wavenumbers are with every other atom held, along its three principal axes, and aren't lines of a spectrum. Its quartiles are those of the wavenumbers among which its kinetic energy along that axis is shared once all atoms move. Inside the host's bands these are rough, since they rest mostly on the perfect crystal's force constants, and are no sharp lines. A small v is a vacancy.", "notes": ["The perfect host's force constants were calculated with the PAW file In_d_GW in place of In_d."], "structure_in_r²SCAN": {"shape": "One O lies between the sites, with 1 O at 1.35 Å, 1 Ga at 1.99 Å and 1 In at 2.41 Å. One Ga lies 0.33 Å from a 6-fold site of In, with 6 O at 1.92 to 2.17 Å. Those two atoms are 1.99 Å apart.", "point_group": "C1", "atoms_Å": {"O#1": "0.000 0.000 0.000", "O#2": "-0.769 1.086 -0.243", "Ga#3": "1.392 0.104 1.423", "In#4": "-1.472 -0.234 -1.893"}, "largest_force_left_eV/Å": 0.007}, "electrons_in_r²SCAN": {"net_spin_μB": 1, "moments_in_the_atoms'_spheres_μB": {"O#1": 0.46, "O#2": 0.27}, "least_gap_within_one_spin_at_the_k_point_eV": 0.74, "energies_of_other_net_spins_above_it_unrelaxed_eV": {"3 μB": 2.59}}, "top_of_the_host's_phonon_bands_in_r²SCAN": "628 cm⁻¹, from the force constants of a perfect cell of 160 sites. Those lack the long-range field of the longest longitudinal optical waves, which may lie higher, or in a gap. Without that field a gap among the optical bands can also close, and a mode in it then isn't listed.", "local_modes": [{"r²SCAN_wavenumber_cm⁻¹": 1057, "degeneracy": 1, "lies": "68% above the host's phonon bands", "motion": "It mainly stretches O#2–O#1.", "shares_of_its_kinetic_energy": {"O#1": 0.51, "O#2": 0.48}, "moves_for_a_longest_of_1": {"O#1": "0.60 -0.76 0.24", "O#2": "-0.56 0.79 -0.11"}, "changes_of_bonds_with_those_moves": {"O#1–O#2": 1.97, "O#1–Ga#3": -0.56, "O#1–In#4": 0.5}, "direction_of_O#1's_move": "15° from a ⟨110⟩ direction", "isotopes_in_r²SCAN": [{"change": "¹⁸O in place of ¹⁶O at O#1", "wavenumber_cm⁻¹": 1027, "shift_cm⁻¹": -30.4}, {"change": "¹⁸O in place of ¹⁶O at O#2", "wavenumber_cm⁻¹": 1029, "shift_cm⁻¹": -28.7}], "by_method_cm⁻¹": {"r²SCAN": 1057, "HSE06": 1262, "PBEsol": 1010, "RPBE": 982}, "methods'_range_as_%_of_their_mean": 26.0}], "light_atoms_in_r²SCAN": [{"atom": "O#1", "neighbours_Å": {"O#2": 1.353, "Ga#3": 1.993, "In#4": 2.409}, "principal_axes": [{"axis": "-0.63 0.73 -0.26", "force_constant_eV/Å²": 35.2, "own_wavenumber_cm⁻¹": 773, "quartiles_cm⁻¹": [220, 1060, 1060]}, {"axis": "0.41 0.60 0.69", "force_constant_eV/Å²": 10.9, "own_wavenumber_cm⁻¹": 430, "quartiles_cm⁻¹": [380, 450, 490]}, {"axis": "0.66 0.33 -0.67", "force_constant_eV/Å²": 2.99, "own_wavenumber_cm⁻¹": 225, "quartiles_cm⁻¹": [190, 210, 220]}]}], "bonds_by_method_Å": {"O#1–O#2": {"r²SCAN": 1.353, "HSE06": 1.311, "PBEsol": 1.365, "RPBE": 1.378}}, "host_crystal": {"primitive_cell_Å": ["5.0785 5.0785 5.0785", "5.0785 -5.0785 -5.0785", "-5.0785 5.0785 -5.0785"], "supercell_matrices": {"80 sites": [[1, 0, 1], [0, 1, 1], [-1, -1, 0]]}}, "run_times": ["r²SCAN relaxation, force constants and local modes, in VASP, in the small cell (81 atoms): 3,020 s on 16 vCPUs (AMD EPYC).", "HSE06 relaxation and displacements, in VASP, in the small cell (81 atoms): 7,065 s on 32 vCPUs (AMD EPYC).", "PBEsol relaxation and displacements, in VASP, in the small cell (81 atoms): 570 s on 16 vCPUs (AMD EPYC).", "RPBE relaxation and displacements, in VASP, in the small cell (81 atoms): 869 s on 16 vCPUs (AMD EPYC).", "r²SCAN single point at another spin, in VASP, in the small cell (81 atoms): 398 s on 16 vCPUs (AMD EPYC)."]}